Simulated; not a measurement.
{"material": "I4₁/amd Mg₂NF(001) on I4/mmm Sr₂ZnN₂(001)", "family": "junctions of semiconductors and insulators", "design": {"substrate": "Sr2ZnN2", "film": "Mg2NF", "fit": 1}, "method": "One abrupt interface between two stoichiometric slabs in vacuum, at 0 K, with the film strained to the substrate. Indices are on the axes of each space group's standard setting. Each crystal was relaxed beforehand in r²SCAN+rVV10 in VASP. The learned potential PET-MAD ranked its faces and endings, and with D3 chose the arrangement, and but for magnetic metals and some other magnets set the film's thinning and inner displacements and each slab's far face, which DFT holds as they are. r²SCAN+rVV10 in our DFT code (PAW, 480 eV, dipole correction) relaxed up to 6 Å on each side of the interface, and the same atoms of each slab alone, for up to three pairs of endings. The values are those of the pair with the highest work of separation less the cost of its two cuts, which is the potential's less what the bare slabs gain in DFT. Band edges are those of the unstrained bulk crystals in HSE06, plus any spin–orbit shift from r²SCAN in VASP, lined up by the atoms' potentials in each slab's middle, and followed to the interface along any field there.", "check_against_measurements": {"summary": "The valence offsets were compared with published measurements on 103 pairs, whatever face was measured, and the conduction offsets on 40, many of them derived from measured gaps. They were 0.91 and 0.93 eV off (root mean square). Half of the valence offsets were within 0.38 eV, but 19 missed by over 1 eV, and the worst by 3.9 eV. Sorted afterwards, those with a face that is said to be made neutral by a partly filled plane, or with a warning of a field, did no better than predicting no change, and those with a gap of over 6 eV were about 1.2 eV off. The work and the dipole are unchecked. About a fifth of the library was added after this comparison: most of its magnets, ordered alloys and semimetals, every crystal of over 24 atoms, and those with Pr, Nd or a noble gas.", "properties": {"valence offset": {"bar": "missed, with a mean error in a change of 0.92 eV, against a bar of 0.35 and 1.76 for predicting no change", "least_change_taken_as_resolved": "0.95 eV"}, "conduction offset": {"bar": "missed, with a mean error in a change of 0.70 eV, against a bar of 0.35 and 1.42 for predicting no change", "least_change_taken_as_resolved": "0.95 eV"}}}, "known_limit": "Our DFT code often warns that a k-mesh, which is shifted off Γ, lacks the crystal's symmetry. For 107 bulk crystals with that warning, the HSE06 gaps were within 0.1 eV of VASP's. Its effect on the slabs is untested.", "warnings": ["Nothing tests how far the two crystals would react in time, or whether this interface could be grown. Other faces, endings or oxygen contents can give very different values."], "caution": "Some of these results are doubtful; see the notes after them.", "substrate": {"formula": "Sr2ZnN2", "space_group": "I4/mmm", "lattice_lengths_A": [3.841, 3.841, 12.784], "face": "(001)", "cells_in_the_ending": 1, "outer_planes_before_relaxing": "SrN, Zn at 2.0 Å", "on_the_relaxed_bare_face": "each element's outermost atom lies at a depth of 0.0 Å for Sr, 0.2 Å for N and 2.1 Å for Zn", "hse06_gap_eV": 1.62, "r2scan_rvv10_gap_without_spin_orbit_coupling_eV": 1.08, "spin_orbit_coupling_included": true, "bare_ionisation_energy_eV": 2.22, "bare_electron_affinity_eV": 0.6}, "film": {"formula": "Mg2NF", "space_group": "I4_1/amd", "lattice_lengths_A": [4.156, 4.156, 9.986], "face": "(001)", "cells_in_the_ending": 1, "outer_planes_before_relaxing": "Mg, NF at 0.4 Å, Mg at 0.7 Å, Mg at 2.5 Å", "on_the_relaxed_bare_face": "each element's outermost atom lies at a depth of 0.0 Å for Mg, 0.2 Å for N and 0.2 Å for F", "note": "The lattice lengths are the unstrained crystal's, and the bare levels the strained film's.", "hse06_gap_eV": 3.67, "r2scan_rvv10_gap_without_spin_orbit_coupling_eV": 2.93, "spin_orbit_coupling_included": false, "bare_ionisation_energy_eV": 5.4, "bare_electron_affinity_eV": 1.73}, "fit": "4 cells of Mg₂NF(001) on 5 of Sr₂ZnN₂(001), with [010] along [2-10], in 73.8 Å² and 228 atoms; the film is strained by +3.3% and +3.3% in the plane and −2.7% along its normal", "values": {"valence_offset_eV": -1.84, "conduction_offset_eV": 0.21, "work_of_separation_J_per_m2": 0.88, "shortest_distance_across_A": 2.05, "interface_dipole_eV": 1.34, "alignment": "straddling (type I), with the lower conduction edge in Sr₂ZnN₂ and the higher valence edge in Sr₂ZnN₂"}, "standard_errors": {}, "definitions": {"valence_offset_eV": "The film's valence edge less the substrate's.", "conduction_offset_eV": "The film's conduction edge less the substrate's.", "work_of_separation_J_per_m2": "The energy to part the interface into two relaxed slabs, with the film still strained.", "shortest_distance_across_A": "The shortest distance between an atom of the substrate and one of the film.", "interface_dipole_eV": "How far joining raises the film's levels against the substrate's, from where a common vacuum level puts them."}, "search": ["the learned potential PET-MAD, with D3's dispersion, relaxed 32 placings, and has a work of separation of 0.88 J/m² for this one", "Sr₂ZnN₂ ends, before relaxing and in one cell of its face, in SrN, Zn at 2.0 Å", "Mg₂NF ends, before relaxing and in one cell of its face, in Mg, NF at 0.4 Å, Mg at 0.7 Å, Mg at 2.5 Å"], "other_endings": [], "bonding": "shortest distance across 2.05 Å (Mg–N, the film's atom first); contacts within 1.17 times their covalent radii and 0.7 Å of both atoms' shortest: Mg–N 2.7 per nm² at 2.05 Å, F–Sr 1.4 per nm² at 2.57 Å, N–Sr 5.4 per nm² at 2.74–2.86 Å, Mg–Sr 5.4 per nm² at 3.16–3.27 Å", "structure": {"cell_A": [[3.841, 7.682, 0.0], [-7.682, 3.841, 0.0], [0.0, 0.0, 57.6]], "symbols": "Sr N Zn N Sr Sr N Zn N Sr Sr N Zn N Sr Sr N Zn N Sr Sr N Zn N Sr Sr N Zn N Sr Sr N Zn N Sr Sr N Zn N Sr Sr N Zn N Sr Sr N Zn N Sr Sr N Zn N Sr Sr N Zn N Sr Sr N Zn N Sr Sr N Zn N Sr Sr N Zn N Sr Sr N Zn N Sr Sr N Zn N Sr Sr N Zn N Sr Sr N Zn N Sr Sr N Zn N Sr Mg N F Mg Mg N F Mg Mg N F Mg Mg N F Mg Mg N F Mg Mg N F Mg Mg N F Mg Mg N F Mg Mg N F Mg Mg N F Mg Mg N F Mg Mg N F Mg Mg N F Mg Mg N F Mg Mg N F Mg Mg N F Mg Mg N F Mg Mg N F Mg Mg N F Mg Mg N F Mg Mg N F Mg Mg N F Mg Mg N F Mg Mg N F Mg Mg N F Mg Mg N F Mg Mg N F Mg Mg N F Mg Mg N F Mg Mg N F Mg Mg N F Mg Mg N F Mg", "substrate_atoms": 100, "positions_from_the_learned_potential_A": [[0.01, 7.68, 7.19], [-1.92, 5.76, 7.48], [-1.92, 5.76, 9.3], [-1.92, 5.76, 11.12], [-0.0, 7.68, 11.3], [-1.92, 5.76, 13.65], [-0.0, 7.68, 13.84], [-0.0, 7.68, 15.67], [-0.0, 7.68, 17.5], [-1.92, 5.76, 17.69], [-0.0, 7.68, 20.04], [-1.92, 5.76, 20.24], [-1.92, 5.76, 22.06], [-1.92, 5.76, 23.89], [-0.0, 7.68, 24.09], [-1.92, 5.77, 26.46], [-0.0, 7.68, 26.56], [-3.71, 3.94, 28.57], [-3.79, 4.09, 30.4], [-2.08, 6.17, 30.63], [-3.84, 3.84, 7.19], [-1.92, 9.6, 7.48], [-1.92, 9.6, 9.3], [-1.92, 9.6, 11.12], [-3.85, 3.84, 11.3], [-1.92, 9.6, 13.65], [-3.84, 3.84, 13.84], [-3.84, 3.84, 15.67], [-3.84, 3.84, 17.5], [-1.92, 9.6, 17.69], [-3.84, 3.84, 20.04], [-1.92, 9.6, 20.24], [-1.92, 9.6, 22.06], [-1.92, 9.6, 23.89], [-3.84, 3.84, 24.09], [-1.91, 9.6, 26.43], [-3.83, 3.84, 26.75], [-3.88, 7.76, 28.33], [-4.0, 7.74, 30.11], [-1.76, 9.81, 30.55], [-3.84, 7.68, 7.19], [-5.76, 5.76, 7.48], [-5.76, 5.76, 9.3], [-5.76, 5.76, 11.12], [-3.85, 7.68, 11.3], [-5.76, 5.76, 13.65], [-3.84, 7.68, 13.84], [-3.84, 7.68, 15.67], [-3.84, 7.68, 17.5], [-5.76, 5.76, 17.69], [-3.84, 7.68, 20.04], [-5.76, 5.76, 20.24], [-5.76, 5.76, 22.06], [-5.76, 5.76, 23.89], [-3.84, 7.68, 24.09], [-5.76, 5.76, 26.42], [-3.83, 7.69, 26.52], [-3.81, 11.43, 28.33], [-3.69, 11.42, 30.11], [-5.77, 5.75, 30.19], [-7.68, 3.84, 7.19], [1.92, 5.76, 7.48], [1.92, 5.76, 9.3], [1.92, 5.76, 11.12], [3.84, 7.68, 11.3], [1.92, 5.76, 13.65], [3.84, 7.68, 13.84], [3.84, 7.68, 15.67], [3.84, 7.68, 17.5], [1.92, 5.76, 17.69], [3.84, 7.68, 20.04], [1.92, 5.76, 20.24], [1.92, 5.76, 22.06], [1.92, 5.76, 23.89], [3.84, 7.68, 24.09], [1.91, 5.76, 26.43], [3.83, 7.68, 26.52], [-0.13, 3.74, 28.57], [-0.06, 3.57, 30.39], [1.77, 5.53, 30.54], [0.01, 3.84, 7.19], [-1.92, 1.92, 7.48], [-1.92, 1.92, 9.3], [-1.92, 1.92, 11.12], [-0.0, 3.84, 11.3], [-1.92, 1.92, 13.65], [-0.0, 3.84, 13.84], [-0.0, 3.84, 15.67], [-0.0, 3.84, 17.5], [-1.92, 1.92, 17.69], [-0.0, 3.84, 20.04], [-1.92, 1.92, 20.24], [-1.92, 1.92, 22.06], [-1.92, 1.92, 23.89], [-0.0, 3.84, 24.09], [-1.92, 1.91, 26.46], [-0.01, 3.84, 26.75], [-0.0, 7.68, 28.38], [-0.0, 7.67, 30.17], [-1.76, 1.48, 30.63], [-0.96, 0.96, 50.41], [0.0, 2.88, 50.21], [-6.71, 3.84, 50.26], [0.0, 7.68, 49.95], [0.01, 2.88, 48.12], [-5.76, 5.76, 47.79], [-0.96, 0.96, 47.8], [-2.88, 1.92, 47.47], [-5.75, 5.76, 45.71], [-6.72, 3.84, 45.37], [0.01, 2.88, 45.37], [-0.95, 0.96, 45.04], [-6.72, 3.84, 43.28], [-0.95, 0.96, 42.95], [-5.75, 5.76, 42.94], [1.93, 6.72, 42.61], [-0.95, 0.96, 40.85], [0.01, 2.88, 40.52], [-6.71, 3.84, 40.52], [0.01, 7.68, 40.19], [0.01, 2.88, 38.42], [-5.75, 5.76, 38.09], [-0.95, 0.96, 38.09], [-2.87, 1.92, 37.76], [-5.76, 5.76, 36.03], [-6.72, 3.89, 35.62], [0.02, 2.9, 35.79], [-0.89, 1.11, 35.32], [-6.77, 3.93, 33.44], [-1.05, 1.01, 33.19], [0.01, 7.68, 33.73], [1.93, 6.79, 33.44], [0.96, 4.8, 50.41], [1.93, 6.72, 50.21], [-4.79, 7.68, 50.26], [-1.92, 3.84, 49.95], [1.93, 6.72, 48.12], [-3.83, 9.6, 47.79], [0.96, 4.8, 47.8], [-0.95, 5.76, 47.47], [-3.83, 9.6, 45.71], [-4.79, 7.68, 45.37], [1.93, 6.72, 45.37], [0.97, 4.8, 45.04], [-4.8, 7.68, 43.28], [0.97, 4.8, 42.95], [-3.83, 9.6, 42.94], [0.01, 2.88, 42.61], [0.97, 4.8, 40.85], [1.93, 6.72, 40.52], [-4.79, 7.68, 40.52], [-1.91, 3.84, 40.19], [1.93, 6.72, 38.42], [-3.83, 9.6, 38.09], [0.97, 4.8, 38.09], [-0.95, 5.76, 37.76], [-3.84, 9.6, 35.95], [-4.8, 7.63, 35.62], [1.95, 6.72, 35.54], [0.97, 4.69, 35.32], [-4.75, 7.59, 33.43], [1.03, 4.91, 33.19], [-1.92, 3.85, 33.09], [-0.02, 3.27, 32.44], [-4.8, 2.88, 50.41], [-3.84, 4.8, 50.21], [-2.87, 1.92, 50.26], [-3.84, 9.6, 49.95], [-3.84, 4.8, 48.12], [-1.91, 3.84, 47.79], [-4.8, 2.88, 47.8], [-6.72, 3.84, 47.47], [-1.91, 3.84, 45.71], [-2.87, 1.92, 45.37], [-3.83, 4.8, 45.37], [-4.8, 2.88, 45.04], [-2.87, 1.92, 43.28], [-4.79, 2.88, 42.95], [-1.91, 3.84, 42.94], [-1.91, 8.64, 42.61], [-4.79, 2.88, 40.85], [-3.83, 4.8, 40.52], [-2.87, 1.92, 40.52], [-3.84, 9.6, 40.19], [-3.83, 4.8, 38.42], [-1.91, 3.84, 38.09], [-4.79, 2.88, 38.09], [-6.72, 3.84, 37.76], [-1.92, 3.84, 36.05], [-2.87, 1.97, 35.69], [-3.85, 4.78, 35.79], [-4.8, 2.98, 35.32], [-2.9, 1.93, 33.65], [-4.87, 2.76, 33.2], [-3.84, 9.61, 33.43], [-1.92, 8.57, 33.45], [-2.88, 6.72, 50.41], [-1.92, 8.64, 50.21], [-0.95, 5.76, 50.26], [-5.76, 5.76, 49.95], [-1.92, 8.64, 48.12], [0.01, 7.68, 47.79], [-2.88, 6.72, 47.8], [-4.8, 7.68, 47.47], [0.01, 7.68, 45.71], [-0.95, 5.76, 45.37], [-1.91, 8.64, 45.37], [-2.88, 6.72, 45.04], [-0.95, 5.76, 43.28], [-2.87, 6.72, 42.95], [0.01, 7.68, 42.94], [-3.83, 4.8, 42.61], [-2.87, 6.72, 40.85], [-1.91, 8.64, 40.52], [-0.95, 5.76, 40.52], [-5.76, 5.76, 40.19], [-1.91, 8.64, 38.42], [0.01, 7.68, 38.09], [-2.87, 6.72, 38.09], [-4.8, 7.68, 37.76], [0.01, 7.68, 35.97], [-0.96, 5.71, 35.69], [-1.94, 8.65, 35.55], [-2.94, 6.57, 35.32], [-0.94, 5.75, 33.65], [-2.78, 6.68, 33.19], [-5.74, 5.74, 32.73], [-3.84, 4.41, 32.44]], "relaxed_positions_A": [[0.01, 7.68, 7.19], [-1.92, 5.76, 7.48], [-1.92, 5.76, 9.3], [-1.92, 5.76, 11.12], [-0.0, 7.68, 11.3], [-1.92, 5.76, 13.65], [0.0, 7.68, 13.84], [0.0, 7.68, 15.67], [0.0, 7.68, 17.5], [-1.92, 5.76, 17.69], [0.0, 7.68, 20.04], [-1.92, 5.76, 20.24], [-1.92, 5.76, 22.06], [-1.92, 5.76, 23.89], [0.0, 7.68, 24.09], [-1.92, 5.78, 26.44], [-0.0, 7.68, 26.58], [-3.71, 3.93, 28.57], [-3.8, 4.08, 30.4], [-2.08, 6.16, 30.6], [-3.84, 3.84, 7.19], [-1.92, 9.6, 7.48], [-1.92, 9.6, 9.3], [-1.92, 9.6, 11.12], [-3.85, 3.84, 11.3], [-1.92, 9.6, 13.65], [-3.84, 3.84, 13.84], [-3.84, 3.84, 15.67], [-3.84, 3.84, 17.5], [-1.92, 9.6, 17.69], [-3.84, 3.84, 20.04], [-1.92, 9.6, 20.24], [-1.92, 9.6, 22.06], [-1.92, 9.6, 23.89], [-3.84, 3.84, 24.09], [-1.91, 9.6, 26.42], [-3.83, 3.85, 26.75], [-3.88, 7.77, 28.35], [-4.0, 7.74, 30.14], [-1.77, 9.8, 30.53], [-3.84, 7.68, 7.19], [-5.76, 5.76, 7.48], [-5.76, 5.76, 9.3], [-5.76, 5.76, 11.12], [-3.85, 7.68, 11.3], [-5.76, 5.76, 13.65], [-3.84, 7.68, 13.84], [-3.84, 7.68, 15.67], [-3.84, 7.68, 17.5], [-5.76, 5.76, 17.69], [-3.84, 7.68, 20.04], [-5.76, 5.76, 20.24], [-5.76, 5.76, 22.06], [-5.76, 5.76, 23.89], [-3.84, 7.68, 24.09], [-5.76, 5.76, 26.41], [-3.83, 7.69, 26.54], [-3.81, 11.43, 28.35], [-3.7, 11.43, 30.14], [-5.77, 5.75, 30.18], [-7.68, 3.84, 7.19], [1.92, 5.76, 7.48], [1.92, 5.76, 9.3], [1.92, 5.76, 11.12], [3.84, 7.68, 11.3], [1.92, 5.76, 13.65], [3.84, 7.68, 13.84], [3.84, 7.68, 15.67], [3.84, 7.68, 17.5], [1.92, 5.76, 17.69], [3.84, 7.68, 20.04], [1.92, 5.76, 20.24], [1.92, 5.76, 22.06], [1.92, 5.76, 23.89], [3.84, 7.68, 24.09], [1.91, 5.76, 26.42], [3.83, 7.68, 26.54], [-0.14, 3.75, 28.57], [-0.04, 3.59, 30.4], [1.77, 5.55, 30.53], [0.01, 3.84, 7.19], [-1.92, 1.92, 7.48], [-1.92, 1.92, 9.3], [-1.92, 1.92, 11.12], [-0.0, 3.84, 11.3], [-1.92, 1.92, 13.65], [0.0, 3.84, 13.84], [0.0, 3.84, 15.67], [0.0, 3.84, 17.5], [-1.92, 1.92, 17.69], [0.0, 3.84, 20.04], [-1.92, 1.92, 20.24], [-1.92, 1.92, 22.06], [-1.92, 1.92, 23.89], [0.0, 3.84, 24.09], [-1.92, 1.9, 26.44], [-0.01, 3.84, 26.75], [-0.0, 7.68, 28.4], [-0.0, 7.67, 30.21], [-1.76, 1.51, 30.6], [-0.96, 0.96, 50.43], [0.0, 2.88, 50.23], [-6.72, 3.84, 50.27], [0.0, 7.68, 49.96], [0.0, 2.88, 48.13], [-5.76, 5.76, 47.8], [-0.96, 0.96, 47.81], [-2.88, 1.92, 47.48], [-5.76, 5.76, 45.72], [-6.72, 3.84, 45.39], [0.01, 2.88, 45.39], [-0.96, 0.96, 45.06], [-6.72, 3.84, 43.29], [-0.95, 0.96, 42.96], [-5.76, 5.76, 42.96], [1.93, 6.72, 42.63], [-0.95, 0.96, 40.86], [0.0, 2.88, 40.53], [-6.72, 3.84, 40.53], [0.0, 7.68, 40.2], [0.0, 2.88, 38.43], [-5.76, 5.76, 38.1], [-0.96, 0.96, 38.1], [-2.88, 1.92, 37.77], [-5.76, 5.76, 36.04], [-6.72, 3.89, 35.63], [0.02, 2.89, 35.81], [-0.89, 1.11, 35.32], [-6.77, 3.93, 33.43], [-1.05, 1.01, 33.2], [0.01, 7.68, 33.76], [1.93, 6.79, 33.44], [0.96, 4.8, 50.43], [1.92, 6.72, 50.23], [-4.8, 7.68, 50.27], [-1.92, 3.84, 49.96], [1.92, 6.72, 48.13], [-3.84, 9.6, 47.8], [0.96, 4.8, 47.81], [-0.96, 5.76, 47.48], [-3.84, 9.6, 45.72], [-4.8, 7.68, 45.39], [1.93, 6.72, 45.39], [0.96, 4.8, 45.06], [-4.8, 7.68, 43.29], [0.97, 4.8, 42.96], [-3.84, 9.6, 42.96], [0.0, 2.88, 42.63], [0.97, 4.8, 40.86], [1.93, 6.72, 40.53], [-4.8, 7.68, 40.53], [-1.92, 3.84, 40.2], [1.93, 6.72, 38.43], [-3.84, 9.6, 38.1], [0.97, 4.8, 38.1], [-0.96, 5.76, 37.77], [-3.84, 9.6, 35.94], [-4.8, 7.63, 35.63], [1.95, 6.71, 35.54], [0.97, 4.69, 35.32], [-4.74, 7.59, 33.42], [1.03, 4.91, 33.21], [-1.92, 3.84, 33.12], [-0.02, 3.28, 32.43], [-4.8, 2.88, 50.43], [-3.84, 4.8, 50.23], [-2.88, 1.92, 50.27], [-3.84, 9.6, 49.96], [-3.84, 4.8, 48.13], [-1.92, 3.84, 47.8], [-4.8, 2.88, 47.81], [-6.72, 3.84, 47.48], [-1.92, 3.84, 45.72], [-2.88, 1.92, 45.39], [-3.83, 4.8, 45.39], [-4.8, 2.88, 45.06], [-2.88, 1.92, 43.29], [-4.8, 2.88, 42.96], [-1.92, 3.84, 42.96], [-1.92, 8.64, 42.63], [-4.8, 2.88, 40.86], [-3.84, 4.8, 40.53], [-2.87, 1.92, 40.53], [-3.84, 9.6, 40.2], [-3.84, 4.8, 38.43], [-1.92, 3.84, 38.1], [-4.8, 2.88, 38.1], [-6.72, 3.84, 37.77], [-1.92, 3.84, 36.05], [-2.87, 1.97, 35.7], [-3.85, 4.78, 35.81], [-4.8, 2.98, 35.33], [-2.89, 1.93, 33.64], [-4.87, 2.76, 33.21], [-3.84, 9.6, 33.52], [-1.92, 8.57, 33.44], [-2.88, 6.72, 50.43], [-1.92, 8.64, 50.23], [-0.95, 5.76, 50.27], [-5.76, 5.76, 49.96], [-1.92, 8.64, 48.13], [0.0, 7.68, 47.8], [-2.88, 6.72, 47.81], [-4.8, 7.68, 47.48], [0.01, 7.68, 45.72], [-0.96, 5.76, 45.39], [-1.91, 8.64, 45.39], [-2.88, 6.72, 45.06], [-0.96, 5.76, 43.29], [-2.88, 6.72, 42.96], [0.01, 7.68, 42.96], [-3.84, 4.8, 42.63], [-2.88, 6.72, 40.86], [-1.92, 8.64, 40.53], [-0.95, 5.76, 40.53], [-5.76, 5.76, 40.2], [-1.92, 8.64, 38.43], [0.01, 7.68, 38.1], [-2.88, 6.72, 38.1], [-4.8, 7.68, 37.77], [0.01, 7.68, 35.97], [-0.96, 5.71, 35.7], [-1.94, 8.65, 35.54], [-2.94, 6.57, 35.32], [-0.94, 5.75, 33.64], [-2.78, 6.68, 33.2], [-5.74, 5.74, 32.75], [-3.84, 4.4, 32.43]], "largest_force_eV_per_A": 0.038}, "notes_on_the_results": {"warnings": ["Alone, the slab of Sr₂ZnN₂ has states deep in its gap, as a face that isn't fully reconstructed does. Its bare levels, the dipole and the work may therefore be far from a real surface's, and so may the line-up where the crystals hardly bond."]}, "run_times": ["structure search with the learned potential PET-MAD and D3 (228 atoms): 228 s on 16 vCPUs (Intel Xeon).", "r²SCAN+rVV10 potentials and edges of a bulk crystal in our DFT code, 2 runs (5 to 8 atoms): 4 s each on 16 vCPUs (AMD EPYC).", "HSE06 band edges of a bulk crystal in our DFT code, 2 runs (5 to 8 atoms): 4 to 6 s each on 16 vCPUs (AMD EPYC).", "r²SCAN+rVV10 relaxation of a slab in our DFT code, 3 runs (100 to 228 atoms): 103 to 560 s each on 16 vCPUs (Intel Xeon).", "r²SCAN+rVV10 single point of a slab in our DFT code (228 atoms): 353 s on 60 vCPUs (Intel Xeon).", "r²SCAN+rVV10 single point of a slab in our DFT code, 2 runs (100 to 128 atoms): 160 to 175 s each on 16 vCPUs (Intel Xeon)."]}